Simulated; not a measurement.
{"formula": "KCmS4", "space_group": "P4/nbm", "property": "effective masses", "method": {"name": "r²SCAN without spin–orbit coupling or phonons, as the bare bands' conductivity masses, averaged over each edge's carriers at 300 K", "program": "The DFT code and BoltzTraP2 26.3.1", "known_error": "We have no test on magnets or on f bands, whose masses depend strongly on the functional."}, "notes": ["A carrier's mass is the harmonic mean over directions.", "The distance to the next band is the least at one k-point, among the states within 0.1 eV of the edge.", "The moments are held in their order, which a real crystal may have lost at 300 K. Another order, even of nearly the same energy, can halve or double a heavy mass.", "Values are capped at 50 mₑ. A heavier mass is only rough, and the interpolation's noise can make it far too light.", "In reality an actinide's 5f bands are much changed by spin–orbit coupling and by correlation, which are left out, so the figures for any edge that is made of them are only a rough guide.", "Coordinates of k are in the reciprocal axes of the conventional cell.", "The remaining notes are on the crystal's structure and ground state.", "Nearly all the compounds of Cm from which the hull is built are copies of like elements' compounds, so a missing competing phase is likelier than usual.", "The gap in r²SCAN is typically 20 to 30% too narrow, by our tests.", "r²SCAN can choose the wrong magnetic order, or give one to a crystal that really has none."], "values": {"electron_mass_mₑ": 0.79, "electron_masses_by_direction_mₑ": {"in the ab plane": 0.55, "along c": 7.6}, "electron_density_of_states_mass_mₑ": 3.4, "effective_density_of_conduction_states_at_300_K_per_cm3": 1.6e+20, "conduction_bottom_at": "near k = (0.27, 0.27, 0.01)", "distance_to_the_next_conduction_band_of_its_spin_eV": 0.18, "hole_mass_mₑ": 0.66, "hole_masses_by_direction_mₑ": {"in the ab plane": 0.44, "along c": "over 50"}, "hole_density_of_states_mass_mₑ": 1.4, "effective_density_of_valence_states_at_300_K_per_cm3": 4.1e+19, "valence_top_at": "Γ", "distance_to_the_next_valence_band_of_its_spin_eV": 0.59}, "structure": {"origin_choice": 2, "cell": {"a": 6.005, "c": 7.973}, "sites": [["K", "2a", 0.25, 0.25, 0], ["Cm", "2b", 0.25, 0.25, 0.5], ["S", "8m", 0.1261, 0.8739, 0.2907]], "relaxed_in": "r²SCAN", "starting_structure": "a guess, made by putting other elements into another crystal's structure, with its cell estimated from like compounds, by learned potentials and a fit to DFT's volumes"}, "ground_state": {"method": "r²SCAN", "program": "dft", "energy_above_hull_meV_per_atom": 7, "magnetic_order": "antiferromagnetic"}, "notes_on_the_results": {"notes": ["Holes, whose edge lies at Γ: 0.44 mₑ in the ab plane and 62 along c, with a harmonic mean of 0.66. Their density-of-states mass, with all bands and valleys, is 1.39 mₑ. At the edge's own wavevector, the next band of its spin lies 0.71 eV lower. Among the states within 0.1 eV of the edge, that vertical distance falls to about 0.59 eV."]}, "run_times": {"this_property": ["r²SCAN single point with band energies, 6 runs (12 atoms, 150 k-points, spin-polarised): from 43 s (bands at 30 k-points) to 4.0 min (bands at 320 k-points) on 16 vCPUs (Intel Xeon), summing to 11 min.", "r²SCAN single point with band energies (12 atoms, 150 k-points, bands at 1 k-point, spin-polarised): 2.0 min on 4 vCPUs (Intel Xeon).", "BoltzTraP2, band interpolation and Boltzmann transport (12 atoms, 10 bands, 668 irreducible k-points): 11 s on 4 vCPUs (AMD EPYC).", "Together these used 3.1 vCPU-hours."]}}